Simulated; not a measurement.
{"material": "P6/mmm ThNi₂(0001) on Pca2₁ HfO₂(100)", "family": "metals on semiconductors and insulators", "design": {"substrate": "HfO2 Pca2_1", "film": "ThNi2", "fit": 1}, "method": "One abrupt interface between two stoichiometric slabs in vacuum, at 0 K, with the film strained to the substrate. Indices are on the axes of each space group's standard setting. Each crystal was relaxed beforehand in r²SCAN+rVV10 in VASP. The learned potential PET-MAD ranked its faces and endings, and with D3 chose the arrangement, and but for magnetic metals and some other magnets set the film's thinning and inner displacements and each slab's far face, which DFT holds as they are. r²SCAN+rVV10 in our DFT code (PAW, 480 eV, dipole correction) relaxed up to 6 Å on each side of the interface, and the same atoms of each slab alone, for up to three pairs of endings. The values are those of the pair with the highest work of separation less the cost of its two cuts, which is the potential's less what the bare slabs gain in DFT. Band edges are those of the unstrained bulk crystals in HSE06, plus any spin–orbit shift from r²SCAN in VASP, lined up by the atoms' potentials in each slab's middle, and followed to the interface along any field there.", "check_against_measurements": {"summary": "The barriers were compared with published measurements on 249 pairs, whatever face was measured and with a pair's two barriers related by its measured gap, and were 0.45 eV off for electrons and 0.53 for holes (root mean square), with the largest misses on wide gaps. Their differences between two substrates under one metal beat predicting none, though for electrons only narrowly without the gaps of over 5 eV, but those between two metals on one substrate didn't: they were 0.44 eV off against 0.38, though 70% of those measured at 0.2 eV or more had the right sign. The works were compared with those of 62 pairs, mostly from liquid drops on ceramics or glass and then raised by 28% (the median by which the solid metals' calculated surface energies exceed their liquids' measured surface tensions), and were 0.76 J/m² too high on average, most of all on nitrides, SiC and diamond, and their differences were worse than predicting none (1.04 against 0.54 J/m²). The dipole is unchecked. Where two metals' barriers were calculated to differ by 0.65 eV or more, the measured difference was typically a third of that, so a ranking of metals is the calculation's, and may not hold in real contacts. The 25 electron barriers that were calculated at 0.6 eV or less, with 1.5 eV or more for holes, were 0.5 eV too low on average. About a fifth of the library was added after this comparison: most of its magnets, ordered alloys and semimetals, every crystal of over 24 atoms, and those with Pr, Nd or a noble gas. Eleven electron barriers with those metals, seven of them Cr's, were then 0.77 eV off, or 0.43 without Cr on BN, which was 2.2 eV too low. Three more were stopped unfinished.", "properties": {"electron barrier": {"bar": "missed, with an error in a change of substrate of 0.63 eV, against a bar of 0.40 and 1.31 for predicting no change", "least_change_taken_as_resolved": "0.65 eV"}, "hole barrier": {"bar": "missed, with an error in a change of substrate of 0.80 eV, against a bar of 0.40 and 1.71 for predicting no change", "least_change_taken_as_resolved": "0.8 eV"}}, "failed": {"a barrier's change between two metals on one substrate": "an error of 0.44 eV, against a bar of 0.40 and 0.38 for predicting no change", "work of separation": "an error in a change of 1.04 J/m², against a bar of 0.45 and 0.54 for predicting no change"}}, "known_limit": "Against measurements of liquid metals on crystals with a gap, this method's works of separation did worse than predicting no change. They are those of ideal, clean faces, and can be many times the measured ones, above all on diamond, SiC and nitrides.", "warnings": ["Nothing tests how far the two crystals would react in time, or whether this interface could be grown. Other faces, endings or oxygen contents can give very different values."], "caution": "Some of these results are doubtful; see the notes after them.", "substrate": {"formula": "HfO2", "space_group": "Pca2_1", "lattice_lengths_A": [5.223, 5.015, 5.037], "face": "(100)", "cells_in_the_ending": 1, "outer_planes_before_relaxing": "O, O at 0.5 Å, Hf at 1.1 Å, Hf at 1.4 Å (the cut goes through a plane of O₂, and leaves it partly filled, with O)", "on_the_relaxed_bare_face": "each element's outermost atom lies at a depth of 0.0 Å for O and 0.9 Å for Hf", "hse06_gap_eV": 6.04, "r2scan_rvv10_gap_without_spin_orbit_coupling_eV": 4.95, "spin_orbit_coupling_included": true, "bare_ionisation_energy_eV": 8.8, "bare_electron_affinity_eV": 2.76}, "film": {"formula": "ThNi2", "space_group": "P6/mmm", "lattice_lengths_A": [4.066, 4.066, 3.759], "face": "(0001)", "cells_in_the_ending": 1, "outer_planes_before_relaxing": "Th, Ni₂ at 1.9 Å", "on_the_relaxed_bare_face": "each element's outermost atom lies at a depth of 0.0 Å for Th and 1.4 Å for Ni", "note": "The lattice lengths are the unstrained crystal's, and the bare levels the strained film's.", "bare_work_function_eV": 3.0}, "fit": "5 cells of ThNi₂(0001) on 3 of HfO₂(100), with [1-100] along [011], in 75.8 Å² and 186 atoms; the film is strained by +4.9% and +0.9% in the plane and −3.6% along its normal", "values": {"electron_barrier_eV": 1.12, "hole_barrier_eV": 4.92, "work_of_separation_J_per_m2": 1.69, "shortest_distance_across_A": 2.24, "interface_dipole_eV": -0.88}, "standard_errors": {}, "definitions": {"electron_barrier_eV": "The substrate's conduction edge less the Fermi level.", "hole_barrier_eV": "The Fermi level less the substrate's valence edge.", "work_of_separation_J_per_m2": "The energy to part the interface into two relaxed slabs, with the film still strained.", "shortest_distance_across_A": "The shortest distance between an atom of the substrate and one of the film.", "interface_dipole_eV": "How far joining raises the film's levels against the substrate's, from where a common vacuum level puts them."}, "search": ["the learned potential PET-MAD, with D3's dispersion, relaxed 32 placings of 2 pairs of endings, and has a work of separation of 1.85 J/m² for this one", "HfO₂ ends, before relaxing and in one cell of its face, in O, O at 0.5 Å, Hf at 1.1 Å, Hf at 1.4 Å (the cut goes through a plane of O₂, and leaves it partly filled, with O)", "ThNi₂ ends, before relaxing and in one cell of its face, in Th, Ni₂ at 1.9 Å"], "other_endings": ["in the same DFT with ThNi₂ ending in Ni₂, Th at 1.9 Å, which ranks 0.17 J/m² behind: electron barrier 1.94 eV, hole barrier 4.10 eV, dipole +0.17 eV and work of separation 1.45 J/m², with a bare work function of 4.86 eV for ThNi₂ and Ni–O nearest across (its joined cell's furthest atom, of Ni, moved 1.60 Å; less sure, for a rearranged joined cell)"], "bonding": "shortest distance across 2.24 Å (Th–O, the film's atom first); contacts within 1.17 times their covalent radii and 0.7 Å of both atoms' shortest: Th–O 10.6 per nm² at 2.24–2.92 Å", "structure": {"cell_A": [[5.015, 5.037, 0.0], [-10.029, 5.037, 0.0], [0.0, 0.0, 46.08]], "symbols": "O O Hf Hf O O O O Hf Hf O O O O Hf Hf O O O O Hf Hf O O O O Hf Hf O O O O Hf Hf O O O O Hf Hf O O O O Hf Hf O O O O Hf Hf O O O O Hf Hf O O O O Hf Hf O O O O Hf Hf O O O O Hf Hf O O O O Hf Hf O O O O Hf Hf O O O O Hf Hf O O O O Hf Hf O O O O Hf Hf O O O O Hf Hf O O O O Hf Hf O O O O Hf Hf O O Ni Ni Th Ni Ni Th Ni Ni Th Ni Ni Th Ni Ni Th Ni Ni Th Ni Ni Th Ni Ni Th Ni Ni Th Ni Ni Th Ni Ni Th Ni Ni Th Ni Ni Th Ni Ni Th Ni Ni Th Ni Ni Th Ni Ni Th Ni Ni Th Ni Ni Th Ni Ni Th", "substrate_atoms": 126, "positions_from_the_learned_potential_A": [[-5.0, 3.82, 6.98], [-2.55, 6.16, 7.17], [-3.81, 7.57, 7.92], [-1.22, 4.99, 8.1], [-2.29, 8.47, 8.78], [-4.93, 6.32, 9.03], [-4.91, 8.83, 9.57], [-2.28, 5.88, 9.91], [-1.2, 7.55, 10.51], [-3.84, 5.01, 10.83], [-2.84, 8.31, 11.4], [-0.18, 6.3, 11.82], [-5.21, 3.77, 12.13], [-2.87, 5.73, 12.62], [-3.85, 7.56, 13.14], [-1.17, 5.04, 13.48], [-2.15, 8.25, 13.99], [-4.81, 6.3, 14.53], [-4.81, 8.82, 14.69], [-2.15, 5.73, 15.23], [-1.17, 7.56, 15.75], [-3.85, 5.04, 16.09], [-2.87, 8.25, 16.61], [-0.2, 6.3, 17.14], [-5.22, 3.78, 17.3], [-2.87, 5.73, 17.84], [-3.85, 7.56, 18.36], [-1.17, 5.04, 18.7], [-2.15, 8.25, 19.22], [-4.83, 6.3, 19.78], [-4.82, 8.81, 19.97], [-2.18, 5.76, 20.51], [-1.19, 7.55, 20.97], [-3.86, 5.05, 21.31], [-2.83, 8.3, 21.92], [-0.18, 6.31, 22.32], [-5.21, 3.79, 22.65], [-2.89, 5.82, 23.26], [-3.87, 7.56, 23.63], [-1.24, 4.96, 23.9], [-2.47, 8.63, 24.64], [-5.09, 6.44, 24.99], [-5.0, 8.85, 6.98], [-7.57, 6.16, 7.17], [1.2, 2.53, 7.92], [-6.24, 4.99, 8.1], [2.72, 3.43, 8.78], [0.08, 1.29, 9.03], [0.11, 3.79, 9.57], [-7.29, 5.88, 9.91], [-6.21, 7.55, 10.51], [-8.85, 5.01, 10.83], [2.18, 3.27, 11.4], [-5.2, 6.3, 11.82], [-5.21, 8.81, 12.13], [-7.88, 5.73, 12.62], [1.17, 2.52, 13.14], [-6.18, 5.04, 13.48], [2.87, 3.21, 13.99], [0.2, 1.26, 14.53], [0.2, 3.78, 14.69], [-7.16, 5.73, 15.23], [-6.18, 7.56, 15.75], [-8.86, 5.04, 16.09], [2.15, 3.21, 16.61], [-5.22, 6.3, 17.14], [-5.22, 8.82, 17.3], [-7.88, 5.73, 17.84], [1.17, 2.52, 18.36], [-6.18, 5.04, 18.7], [2.87, 3.21, 19.22], [0.18, 1.26, 19.76], [0.19, 3.78, 19.99], [-7.19, 5.77, 20.49], [-6.2, 7.56, 20.95], [-8.86, 5.03, 21.29], [2.21, 3.32, 21.92], [-5.18, 6.31, 22.35], [-5.2, 8.82, 22.62], [-7.85, 5.83, 23.14], [1.2, 2.49, 23.58], [-6.16, 5.08, 23.9], [2.65, 3.47, 24.63], [-0.14, 1.41, 24.81], [0.01, 3.82, 6.98], [2.46, 6.16, 7.17], [-3.81, 2.53, 7.92], [3.79, 4.99, 8.1], [-2.29, 3.43, 8.78], [0.08, 6.32, 9.03], [-4.91, 3.79, 9.57], [2.74, 5.88, 9.91], [-1.2, 2.52, 10.51], [1.18, 5.01, 10.83], [-2.84, 3.27, 11.4], [-0.18, 1.26, 11.82], [-0.19, 3.77, 12.13], [2.15, 5.73, 12.62], [-3.85, 2.52, 13.14], [3.85, 5.04, 13.48], [-2.15, 3.21, 13.99], [0.2, 6.3, 14.53], [-4.81, 3.78, 14.69], [2.87, 5.73, 15.23], [-1.17, 2.52, 15.75], [1.17, 5.04, 16.09], [-2.87, 3.21, 16.61], [-0.2, 1.26, 17.14], [-0.2, 3.78, 17.3], [2.15, 5.73, 17.84], [-3.85, 2.52, 18.36], [3.85, 5.04, 18.7], [-2.15, 3.21, 19.22], [0.18, 6.3, 19.76], [-4.81, 3.78, 20.0], [2.82, 5.78, 20.49], [-1.19, 2.52, 20.96], [1.14, 5.06, 21.31], [-2.79, 3.33, 21.99], [-0.15, 1.25, 22.29], [-0.18, 3.76, 22.67], [2.15, 5.86, 23.18], [-3.88, 2.54, 23.65], [3.82, 5.05, 23.82], [-2.45, 3.49, 24.81], [-0.08, 6.35, 24.83], [-5.05, 9.73, 39.1], [2.66, 5.39, 39.1], [-6.71, 8.07, 37.52], [-5.06, 9.73, 35.64], [2.65, 5.39, 35.63], [-6.72, 8.07, 33.9], [-5.06, 9.73, 32.09], [2.65, 5.4, 32.09], [-6.73, 8.1, 30.31], [-5.01, 9.78, 28.42], [2.75, 5.39, 28.38], [-6.47, 7.87, 26.69], [-3.05, 2.68, 39.1], [-5.36, 3.38, 39.1], [0.31, 6.05, 37.52], [-3.05, 2.68, 35.64], [-5.37, 3.38, 35.63], [0.3, 6.05, 33.9], [-3.05, 2.68, 32.09], [-5.37, 3.38, 32.09], [0.33, 6.01, 30.39], [-3.06, 2.68, 28.59], [-5.39, 3.37, 28.57], [0.25, 6.06, 27.04], [0.97, 3.68, 39.1], [-1.35, 4.38, 39.1], [-0.7, 2.02, 37.52], [0.96, 3.68, 35.64], [-1.36, 4.39, 35.63], [-0.7, 2.02, 33.9], [0.96, 3.69, 32.09], [-1.36, 4.39, 32.09], [-0.67, 1.99, 30.33], [1.04, 3.68, 28.48], [-1.35, 4.37, 28.65], [-0.89, 2.33, 26.77], [-6.05, 5.7, 39.1], [-8.37, 6.4, 39.1], [-7.72, 4.04, 37.52], [-6.06, 5.7, 35.64], [-8.38, 6.4, 35.63], [-7.72, 4.04, 33.9], [-6.06, 5.7, 32.09], [-8.38, 6.4, 32.09], [-7.77, 4.08, 30.36], [-6.06, 5.7, 28.54], [-8.36, 6.44, 28.36], [-7.66, 3.93, 26.91], [-2.04, 6.71, 39.1], [-4.36, 7.4, 39.1], [-3.7, 5.05, 37.52], [-2.05, 6.71, 35.64], [-4.37, 7.41, 35.63], [-3.71, 5.05, 33.9], [-2.05, 6.71, 32.09], [-4.37, 7.41, 32.09], [-3.74, 5.05, 30.36], [-2.11, 6.66, 28.51], [-4.38, 7.42, 28.54], [-3.82, 4.95, 26.71]], "relaxed_positions_A": [[-5.0, 3.82, 6.98], [-2.55, 6.16, 7.17], [-3.81, 7.57, 7.92], [-1.22, 4.99, 8.1], [-2.29, 8.47, 8.78], [-4.93, 6.32, 9.03], [-4.91, 8.83, 9.57], [-2.28, 5.88, 9.91], [-1.2, 7.55, 10.51], [-3.84, 5.01, 10.83], [-2.84, 8.31, 11.4], [-0.18, 6.3, 11.82], [-5.21, 3.77, 12.13], [-2.87, 5.73, 12.62], [-3.85, 7.56, 13.14], [-1.17, 5.04, 13.48], [-2.15, 8.25, 13.99], [-4.81, 6.3, 14.53], [-4.81, 8.82, 14.69], [-2.15, 5.73, 15.23], [-1.17, 7.56, 15.75], [-3.85, 5.04, 16.09], [-2.87, 8.25, 16.61], [-0.2, 6.3, 17.14], [-5.22, 3.78, 17.3], [-2.87, 5.73, 17.84], [-3.85, 7.56, 18.36], [-1.17, 5.04, 18.7], [-2.15, 8.25, 19.22], [-4.81, 6.3, 19.74], [-4.81, 8.82, 19.94], [-2.17, 5.74, 20.47], [-1.17, 7.55, 20.99], [-3.83, 5.05, 21.34], [-2.84, 8.27, 21.87], [-0.17, 6.28, 22.27], [-5.21, 3.77, 22.63], [-2.87, 5.78, 23.19], [-3.89, 7.55, 23.65], [-1.24, 4.92, 23.93], [-2.43, 8.55, 24.58], [-4.96, 6.37, 24.98], [-5.0, 8.85, 6.98], [-7.57, 6.16, 7.17], [1.2, 2.53, 7.92], [-6.24, 4.99, 8.1], [2.72, 3.43, 8.78], [0.08, 1.29, 9.03], [0.11, 3.79, 9.57], [-7.29, 5.88, 9.91], [-6.21, 7.55, 10.51], [-8.85, 5.01, 10.83], [2.18, 3.27, 11.4], [-5.2, 6.3, 11.82], [-5.21, 8.81, 12.13], [-7.88, 5.73, 12.62], [1.17, 2.52, 13.14], [-6.18, 5.04, 13.48], [2.87, 3.21, 13.99], [0.2, 1.26, 14.53], [0.2, 3.78, 14.69], [-7.16, 5.73, 15.23], [-6.18, 7.56, 15.75], [-8.86, 5.04, 16.09], [2.15, 3.21, 16.61], [-5.22, 6.3, 17.14], [-5.22, 8.82, 17.3], [-7.88, 5.73, 17.84], [1.17, 2.52, 18.36], [-6.18, 5.04, 18.7], [2.87, 3.21, 19.22], [0.2, 1.26, 19.72], [0.2, 3.78, 19.97], [-7.17, 5.75, 20.45], [-6.18, 7.55, 20.97], [-8.83, 5.02, 21.31], [2.2, 3.27, 21.87], [-5.2, 6.29, 22.32], [-5.2, 8.81, 22.58], [-7.84, 5.79, 23.12], [1.19, 2.46, 23.6], [-6.14, 5.03, 23.94], [2.69, 3.41, 24.57], [-0.1, 1.41, 24.81], [0.01, 3.82, 6.98], [2.46, 6.16, 7.17], [-3.81, 2.53, 7.92], [3.79, 4.99, 8.1], [-2.29, 3.43, 8.78], [0.08, 6.32, 9.03], [-4.91, 3.79, 9.57], [2.74, 5.88, 9.91], [-1.2, 2.52, 10.51], [1.18, 5.01, 10.83], [-2.84, 3.27, 11.4], [-0.18, 1.26, 11.82], [-0.19, 3.77, 12.13], [2.15, 5.73, 12.62], [-3.85, 2.52, 13.14], [3.85, 5.04, 13.48], [-2.15, 3.21, 13.99], [0.2, 6.3, 14.53], [-4.81, 3.78, 14.69], [2.87, 5.73, 15.23], [-1.17, 2.52, 15.75], [1.17, 5.04, 16.09], [-2.87, 3.21, 16.61], [-0.2, 1.26, 17.14], [-0.2, 3.78, 17.3], [2.15, 5.73, 17.84], [-3.85, 2.52, 18.36], [3.85, 5.04, 18.7], [-2.15, 3.21, 19.22], [0.19, 6.3, 19.72], [-4.8, 3.79, 19.97], [2.84, 5.77, 20.46], [-1.17, 2.51, 20.98], [1.18, 5.05, 21.34], [-2.79, 3.3, 21.94], [-0.15, 1.24, 22.26], [-0.17, 3.75, 22.65], [2.18, 5.81, 23.14], [-3.88, 2.51, 23.66], [3.86, 5.01, 23.86], [-2.42, 3.41, 24.76], [-0.04, 6.31, 24.8], [-5.07, 9.72, 39.17], [2.64, 5.38, 39.17], [-6.73, 8.06, 37.59], [-5.08, 9.72, 35.71], [2.64, 5.39, 35.71], [-6.74, 8.06, 33.97], [-5.08, 9.73, 32.16], [2.63, 5.39, 32.16], [-6.72, 8.07, 30.33], [-5.02, 9.8, 28.45], [2.74, 5.36, 28.34], [-6.57, 7.93, 26.7], [-3.06, 2.67, 39.17], [-5.38, 3.37, 39.17], [0.29, 6.05, 37.59], [-3.07, 2.67, 35.71], [-5.39, 3.37, 35.71], [0.28, 6.05, 33.97], [-3.07, 2.67, 32.16], [-5.39, 3.37, 32.16], [0.3, 5.99, 30.4], [-3.16, 2.64, 28.56], [-5.5, 3.3, 28.54], [0.23, 5.98, 27.0], [0.95, 3.68, 39.17], [-1.37, 4.38, 39.17], [-0.71, 2.02, 37.59], [0.94, 3.68, 35.71], [-1.37, 4.38, 35.71], [-0.72, 2.02, 33.97], [0.94, 3.68, 32.16], [-1.38, 4.38, 32.16], [-0.71, 2.01, 30.35], [1.0, 3.66, 28.47], [-1.41, 4.35, 28.63], [-0.91, 2.29, 26.77], [-6.07, 5.69, 39.17], [-8.39, 6.39, 39.17], [-7.73, 4.03, 37.59], [-6.08, 5.69, 35.71], [-8.4, 6.39, 35.71], [-7.74, 4.03, 33.97], [-6.08, 5.7, 32.16], [-8.4, 6.4, 32.16], [-7.75, 4.05, 30.37], [-6.08, 5.65, 28.48], [-8.37, 6.44, 28.39], [-7.81, 3.97, 26.83], [-2.06, 6.7, 39.17], [-4.38, 7.4, 39.17], [-3.72, 5.04, 37.59], [-2.07, 6.7, 35.71], [-4.38, 7.4, 35.71], [-3.73, 5.04, 33.97], [-2.07, 6.7, 32.16], [-4.39, 7.4, 32.16], [-3.76, 5.01, 30.36], [-2.19, 6.63, 28.43], [-4.44, 7.42, 28.49], [-3.89, 4.96, 26.74]], "largest_force_eV_per_A": 0.068}, "notes_on_the_results": {"warnings": ["HfO₂'s bare levels, and so the dipole, are those of its partly filled plane, and may be far from a real surface's. So may the line-up, where the crystals hardly bond."]}, "run_times": ["structure search with the learned potential PET-MAD and D3 (186 atoms): 408 s on 16 vCPUs (AMD EPYC).", "r²SCAN+rVV10 potentials and edges of a bulk crystal in our DFT code (12 atoms): 10 s on 16 vCPUs (Intel Xeon).", "HSE06 band edges of a bulk crystal in our DFT code (12 atoms): 11 s on 16 vCPUs (AMD EPYC).", "r²SCAN+rVV10 relaxation of a slab in our DFT code, 2 runs (126 to 186 atoms): 199 to 1,584 s each on 16 vCPUs (AMD EPYC).", "r²SCAN+rVV10 single point of a slab in our DFT code (186 atoms): 647 s on 60 vCPUs (AMD EPYC).", "r²SCAN+rVV10 single point of a slab in our DFT code (126 atoms): 268 s on 16 vCPUs (AMD EPYC).", "r²SCAN+rVV10 relaxation of a slab in our DFT code, 6 runs (60 to 186 atoms): 365 to 7,286 s each on 16 vCPUs (AMD EPYC, Intel Xeon).", "r²SCAN+rVV10 single point of a slab in our DFT code, 2 runs (60 atoms): 486 to 974 s each on 16 vCPUs (AMD EPYC, Intel Xeon).", "r²SCAN+rVV10 single point of a slab in our DFT code (186 atoms): 2,027 s on 60 vCPUs (AMD EPYC)."]}